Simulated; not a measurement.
{"formula": "Cs2Sb2O5", "space_group": "P1", "property": "effective masses", "method": {"name": "r²SCAN without spin–orbit coupling or phonons, as the bare bands' conductivity masses, averaged over each edge's carriers at 300 K", "program": "The DFT code and BoltzTraP2 26.3.1", "known_error": "We have no test on bands as narrow as its holes', whose masses depend strongly on the functional, and whose real carriers often hop as small polarons, while in our tests the electrons' masses of 12 semiconductors were 8% off HSE06's."}, "notes": ["A carrier's mass is the harmonic mean over directions.", "The distance to the next band is the least at one k-point, among the states within 0.1 eV of the edge.", "Spin–orbit coupling on its heavy atoms can change the masses markedly.", "Coordinates of k are in the reciprocal axes of the conventional cell.", "The remaining notes are on the crystal's structure and ground state.", "The gap in r²SCAN is typically 20 to 30% too narrow, by our tests."], "caution": "The crystal's structure or ground state is in some doubt; see the notes after the results.", "structure": {"cell": {"a": 5.51, "b": 7.024, "c": 6.793, "alpha": 61.77, "beta": 70.68, "gamma": 63.67}, "sites": [["Cs", "1a", 0, 0, 0], ["Cs", "1a", 0.2176, 0.2833, 0.3035], ["Sb", "1a", 0.4138, 0.5639, 0.6015], ["Sb", "1a", 0.7716, 0.7373, 0.7112], ["O", "1a", 0.0751, 0.4621, 0.8344], ["O", "1a", 0.0899, 0.8516, 0.5184], ["O", "1a", 0.5117, 0.5534, 0.8645], ["O", "1a", 0.5838, -0.0389, 0.8322], ["O", "1a", 0.6647, 0.7788, 0.4447]], "relaxed_in": "r²SCAN", "starting_structure": "a guess, made by putting other elements into a known structure and scaling its cell"}, "values": {"electron_mass_mₑ": 1.6, "electron_masses_by_direction_mₑ": {"at 9° from [1−10]": 1.1, "at 16° from [101]": 1.5, "at 21° from [01−1]": 2.8}, "electron_density_of_states_mass_mₑ": 1.7, "effective_density_of_conduction_states_at_300_K_per_cm3": 5.4e+19, "conduction_bottom_at": "zone-boundary point k = (0, 0, 0.5)", "distance_to_the_next_conduction_band_eV": 0.5, "hole_mass_mₑ": 8.2, "hole_masses_by_direction_mₑ": {"at 9° from b": 4.4, "at 21° from the normal to the bc plane": 12, "at 21° from [1−11]": 18}, "hole_density_of_states_mass_mₑ": 11, "effective_density_of_valence_states_at_300_K_per_cm3": 9.3e+20, "valence_top_at": "near k = (0.19, 0.43, −0.18)", "distance_to_the_next_valence_band_eV": 0.32}, "ground_state": {"method": "r²SCAN", "program": "dft", "energy_above_hull_meV_per_atom": 31, "magnetic_order": "none"}, "notes_on_the_results": {"notes": ["The remaining notes are on the crystal's structure and ground state.", "The crystal's relaxation moved far from the starting structure."]}, "run_times": {"this_property": ["r²SCAN single point with band energies, 5 runs (9 atoms, 48 k-points): from 5 s (bands at 268 k-points) to 55 s (bands at 320 k-points) on 16 vCPUs, summing to 96 s.", "r²SCAN single point with band energies (9 atoms, 48 k-points, bands at 1 k-point): 14 s on 4 vCPUs (Intel Xeon).", "BoltzTraP2, band interpolation and Boltzmann transport (9 atoms, 3 bands, 672 irreducible k-points): 8 s on 4 vCPUs (AMD EPYC).", "Together these used 27 vCPU-minutes."]}}